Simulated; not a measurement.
{"formula": "Ra2SrSe3", "space_group": "P-3m1", "property": "orbital make-up of the electronic states", "method": {"name": "r²SCAN+rVV10, with Löwdin's projections of the states", "program": "our DFT code", "known_error": "In our tests on 61 crystals, our DFT code and VASP agreed within 0.05 eV on a centre and 1 point on a share nine times in ten, but another choice of orbitals often changes a share by 10 to 60% of itself, and typically moves a centre by 0.1 eV, or by 0.3 for an early metal's d and 0.7 for a metal's p."}, "notes": ["Our DFT code projects the states on free atoms' orbitals, made orthogonal by Löwdin's method, and our own script averages over energy, so counts and shares are approximate.", "A shell's centre is the mean energy of the middle 80% of its filled states, over all its element's atoms, and its marks are the means around their 10% and 90% points. Its count includes its share of the bonds, so a formally empty shell has one too.", "Energies are from the valence-band top, and states are counted down to −17 eV. A shell may have gaps between its marks, so its centre is a mean and needn't be a level. Weight in a distant band can pull a mark far out, and the centre too.", "The shares of the highest filled and the lowest empty state are means over any states that are degenerate with them. Those within 0.3 eV can differ, since a flatter band nearby can outweigh that state.", "The rest of the states lies in shells that aren't named, such as most elements' outer s, or in no orbital, as between the atoms. Most metals' empty p shells aren't projected on, so their neighbours' counts and shares take in part of that weight.", "The empty d shells of Ra and Sr are projected on for the shares, and not for the counts.", "The d shells of Ra and Sr are wide enough to take in part of the neighbours' states, so their weight in the filled states can be too high.", "These states are calculated without spin–orbit coupling, which would split Se 4p.", "The remaining notes are on the crystal's structure and ground state.", "Nearly all the compounds of Ra from which the hull is built are copies of like elements' compounds, so a missing competing phase is likelier than usual.", "The gap in r²SCAN+rVV10 is typically 20 to 30% too narrow, by our tests.", "With spin–orbit coupling a gap in r²SCAN+rVV10 is usually too narrow, so it needn't be nearer the real one than the gap without."], "values": {"filled_shells": {"Se 4p": {"electrons_per_atom": 5.5, "centre_eV": -0.86, "lower_mark_eV": -1.7, "upper_mark_eV": -0.3}}, "shares_within_0.3_eV_of_the_valence_band_top_percent": {"Se 4p": 89, "Ra 6d": 5, "Sr 4d": 2, "the rest": 4}, "shares_within_0.3_eV_of_the_conduction_band_bottom_percent": {"Ra 6d": 75, "Sr 4d": 21, "Se 4p": 3, "the rest": 2}, "shares_of_the_highest_filled_state_percent": {"Se 4p": 96, "the rest": 3}, "shares_of_the_lowest_empty_state_percent": {"Ra 6d": 76, "Sr 4d": 22, "the rest": 1}}, "structure": {"cell": {"a": 4.67, "c": 11.512}, "sites": [["Ra", "2d", "1/3", "2/3", 0.3243], ["Sr", "1a", 0, 0, 0], ["Se", "1b", 0, 0, 0.5], ["Se", "2d", "1/3", "2/3", 0.8514]], "relaxed_in": "r²SCAN+rVV10", "starting_structure": "a guess, made by putting other elements into another crystal's structure, with its cell estimated from like compounds, by learned potentials and a fit to DFT's volumes"}, "ground_state": {"method": "r²SCAN+rVV10", "program": "our DFT code", "energy_above_hull_meV_per_atom": 22, "magnetic_order": "none"}, "run_times": {"this_property": ["Our DFT code, r²SCAN+rVV10 single point with density of states, 2 runs (6 atoms, 108 k-points, 980-point k-mesh for the density of states): 16 to 28 s each on 16 vCPUs (Intel Xeon).", "Of these, the runs added for the analysis of the shells (methods run: r²SCAN+rVV10) used 7.5 vCPU-minutes.", "Of these, the runs added for the analysis of the band edges (methods run: r²SCAN+rVV10) used 4.3 vCPU-minutes.", "A calculation may also rest on runs that weren't added for it."]}}